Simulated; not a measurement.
{"formula": "FrLiMgS2", "space_group": "I-4m2", "property": "Bader charges", "method": {"name": "r²SCAN+rVV10, with Bader's analysis of the density", "program": "our DFT code", "known_error": "In our tests on over 100 crystals, our DFT code's and VASP's mean charges of an element differed by 0.01 e in the median, and by about 0.3 e at most, in perchlorates, where our DFT code's match a calculation with all the electrons."}, "notes": ["A Bader charge is not an oxidation state: in a salt it's usually smaller, and in an alloy it also counts how the atoms share the space.", "Our own script averages the atoms' charges, and gives any maximum of the density on a bond between two like atoms of a non-metal or metalloid to those atoms.", "The values leave out spin–orbit coupling.", "The remaining notes are on the crystal's structure and ground state.", "Nearly all the compounds of Fr from which the hull is built are copies of like elements' compounds, so a missing competing phase is likelier than usual.", "The gap in r²SCAN+rVV10 is typically 20 to 30% too narrow, by our tests."], "values": {"mean_charges_e": {"Fr": 0.81, "Li": 0.87, "Mg": 1.66, "S": -1.67}, "mean_basin_volumes_Å3": {"Fr": 39.9, "Li": 3.5, "Mg": 6.2, "S": 37.9}}, "structure": {"cell": {"a": 4.195, "c": 14.233}, "sites": [["Fr", "2a", 0, 0, 0], ["Li", "2c", 0, 0.5, 0.25], ["Mg", "2d", 0, 0.5, 0.75], ["S", "4e", 0, 0, 0.3402]], "relaxed_in": "r²SCAN+rVV10", "starting_structure": "a guess, made by putting other elements into another crystal's structure, with its cell estimated from like compounds, by learned potentials and a fit to DFT's volumes"}, "ground_state": {"method": "r²SCAN+rVV10", "program": "our DFT code", "energy_above_hull_meV_per_atom": 0, "magnetic_order": "none"}, "run_times": {"this_property": ["Our DFT code, r²SCAN+rVV10 single point with Bader charges (5 atoms, 400 k-points): 8 s on 4 vCPUs (AMD EPYC)."]}}